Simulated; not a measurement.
{"formula": "In3Al13S21", "space_group": "Cm", "property": "Bader charges", "method": {"name": "r²SCAN, with Bader's analysis of the density", "program": "our DFT code", "known_error": "In our tests on over 100 crystals, our DFT code's and VASP's mean charges of an element differed by 0.01 e in the median, and by about 0.3 e at most, in perchlorates, where our DFT code's match a calculation with all the electrons."}, "notes": ["Sites are numbered by element in the order of the structure's list, and are given only where an element's atoms differ by 0.05 e or more.", "A Bader charge is not an oxidation state: in a salt it's usually smaller, and in an alloy it also counts how the atoms share the space.", "Our own script averages the atoms' charges, and gives any maximum of the density on a bond between two like atoms of a non-metal or metalloid to those atoms.", "The remaining notes are on the crystal's structure and ground state.", "The gap in r²SCAN is typically 20 to 30% too narrow, by our tests."], "structure": {"cell": {"a": 25.414, "b": 14.998, "c": 9.304, "beta": 103.47}, "sites": [["In", "2a", 0, 0, 0], ["In", "2a", 0.0594, 0, 0.5129], ["In", "2a", 0.2755, 0, 0.5801], ["In", "2a", 0.3516, 0, 0.1586], ["In", "2a", 0.627, 0, 0.3152], ["In", "2a", 0.7593, 0, 0.9954], ["Al", "2a", 0.5812, 0, 0.8566], ["Al", "2a", 0.8884, 0, 0.5281], ["Al", "4b", 0.0116, 0.3713, 0.5149], ["Al", "4b", 0.0236, 0.2504, 0.1981], ["Al", "4b", 0.0851, 0.2662, 0.8666], ["Al", "4b", 0.1429, 0.2535, 0.5306], ["Al", "4b", 0.1546, 0.122, 0.1954], ["Al", "4b", 0.2043, 0.1243, 0.8536], ["Al", "4b", 0.2596, 0.3756, 0.5068], ["Al", "4b", 0.2723, 0.2489, 0.1971], ["Al", "4b", 0.3341, 0.254, 0.8647], ["Al", "4b", 0.389, 0.2656, 0.5297], ["Al", "4b", 0.4, 0.3727, 0.1883], ["Al", "4b", 0.453, 0.1267, 0.8539], ["S", "2a", 0.1133, 0, 0.2514], ["S", "2a", 0.2517, 0, 0.9193], ["S", "2a", 0.5005, 0, 0.9326], ["S", "2a", 0.5568, 0, 0.6022], ["S", "2a", 0.8081, 0, 0.603], ["S", "2a", 0.8665, 0, 0.2726], ["S", "4b", -0.0033, 0.3781, 0.274], ["S", "4b", 0.0055, 0.2525, 0.9404], ["S", "4b", 0.063, 0.2523, 0.6131], ["S", "4b", 0.116, 0.2445, 0.2762], ["S", "4b", 0.1269, 0.1331, 0.9401], ["S", "4b", 0.131, 0.3852, 0.9497], ["S", "4b", 0.18, 0.1229, 0.6085], ["S", "4b", 0.1849, 0.3815, 0.5916], ["S", "4b", 0.2415, 0.3764, 0.2614], ["S", "4b", 0.2437, 0.1213, 0.2714], ["S", "4b", 0.2544, 0.2478, 0.9407], ["S", "4b", 0.3105, 0.2534, 0.6079], ["S", "4b", 0.3659, 0.2479, 0.2782], ["S", "4b", 0.3703, 0.3827, 0.9462], ["S", "4b", 0.3759, 0.1237, 0.9218], ["S", "4b", 0.434, 0.1327, 0.6005], ["S", "4b", 0.4387, 0.3819, 0.6085], ["S", "4b", 0.4904, 0.3787, 0.2557]], "relaxed_in": "r²SCAN", "starting_structure": "a guess, made by putting other elements into another crystal's structure, and relaxing or resizing it with learned potentials"}, "values": {"mean_charges_e": {"In": 0.75, "Al": 2.34, "S": -1.56}, "charges_of_unlike_sites_e": {"S1": -1.5, "S2": -1.51, "S3": -1.6, "S4": -1.61, "S5": -1.59, "S6": -1.61, "S7": -1.52, "S8": -1.59, "S9": -1.6, "S10": -1.61, "S11": -1.6, "S12": -1.53, "S13": -1.52, "S14": -1.5, "S15": -1.53, "S16": -1.54, "S17": -1.6, "S18": -1.6, "S19": -1.61, "S20": -1.52, "S21": -1.52, "S22": -1.6, "S23": -1.53, "S24": -1.51}, "mean_basin_volumes_Å3": {"In": 33.4, "Al": 5.2, "S": 33.0}}, "ground_state": {"method": "r²SCAN", "program": "our DFT code", "energy_above_hull_meV_per_atom": 7, "magnetic_order": "none"}, "run_times": {"this_property": ["Our DFT code, r²SCAN single point with Bader charges (74 atoms, 32 k-points): 1.9 min on 16 vCPUs (AMD EPYC)."]}}